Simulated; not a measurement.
{"subject": "Diffusion of the Ir vacancy along the Σ3 (112)[1-10] symmetric tilt boundary of IrAl (CsCl type)", "series": ["Vacancies, alone or with a guest, diffusing along the Σ3 (112)[1-10] symmetric tilt boundary of IrAl (CsCl type), in which the moving element changes", "Diffusion of the Ir vacancy along grain boundaries of IrAl (CsCl type), in which the boundary changes"], "method": "Plane-wave PAW r²SCAN, at a cutoff of 570 eV, with no spin–orbit coupling, zero-point energy, tunnelling or entropy. The periodic cell has 160 sites and one defect, 9.9 Å from its images. Its size is fixed, as are the atoms at its second boundary, 12.4 Å away. The perfect crystal's cell has 128 sites, and meshes that are about as dense. The perfect crystal's lowest form was also relaxed in r²SCAN in a cell of 432 sites. That changes its lowest energy by -0.14 eV in r²SCAN, and the segregation energies count from there. PBEsol and RPBE take r²SCAN's change. The perfect crystal's barriers are still the smaller cell's. A learned potential proposed the defect's forms and the hops between them, some of several atoms at once, within about 4.5 Å of the boundary. An optimiser of ours then relaxed on r²SCAN's forces the forms that might be lowest, and the forms and saddles of the lowest routes, aiming at 0.03 eV/Å, on 4 k-points and with a Gaussian smearing of 0.25 eV. Those runs had no spin. Each relaxed hop was traced from end to end, in steps that move no atom by more than about 1 Å, so a short one may have no points but its ends and its top. No frequencies were calculated. Each energy is a single point on 27 k-points, with a search for lower electronic states, extrapolated from a smearing of 0.15 eV. There the program solves a few k-points and interpolates to the rest, and the search's trials take a coarser mesh. The other methods are such single points on r²SCAN's deciding structures, on 27 k-points, scaled to their own volume of IrAl: PBEsol (330 eV, lengths × 0.9984) and RPBE (330 eV, lengths × 1.0128). Lengths, charges and moments are r²SCAN's. A route is a chain of hops that carries the defect on without end, at least partly along the named direction, and its migration barrier is its highest point over that defect's lowest form. Either element could hop into the vacancy, making antisites near it (up to three in the search's starts), so the defect is any such group that lacks one Ir atom, and it travels whole. Routes that need a second vacancy are left out. The clean boundary has the crystal's composition, and a strongly bound defect may mean that a real one doesn't. Each migration barrier counts from the lowest state in its own cell, so where the boundary binds the mover it can have a higher one than the crystal and still carry more.", "known_errors": "In random cases without a gap, a second search, twice as hard and on another potential, changed the easiest direction's value by 0.03 eV on average (2% of the mean value), and by over 0.1 eV in 4 of 32, and the other direction's by 0.02 eV on average (1% of the mean value), and by over 0.1 eV in 3 of 32. In tests, mostly of metals' grain boundaries, a new search in a cell of about twice the area changed the easiest direction's value by 0.15 eV on average (8% of the mean value), and by over 0.1 eV in 7 of 12, and the other direction's by 0.13 eV on average (6% of the mean value), and by over 0.1 eV in 3 of 11. One ordered boundary or interface at 0 K isn't a real one, which is more disordered and has many routes. Perfect IrAl is barely stable against vacancies, and in r²SCAN slightly unstable. ", "lab_check": "Too few measurements could be compared to pass or fail our migration barriers in conducting compounds. The mean error of r²SCAN was 1.56 eV for 3 loosely measured activation energies of guests in films of TiN (205% of their size, with all of ours too high). Such measurements disagree widely, and a film may have open gaps between its grains.", "clean_boundary": {"method": "r²SCAN", "crystal": "CsCl type", "sigma": 3, "disorientation_deg": 60.0, "energy_J_m2": 0.603, "excess_volume_A": 0.17, "work_of_separation_J_m2": 4.16, "roomiest_hole_radius_A": 1.9, "roomiest_hole_radius_in_the_bulk_A": 1.67, "repeat_in_coincidence_cells": 1, "found_by": "A search of 1,282 trials on interatomic potentials, ranked by the learned PET-MAD, varied the grains' slide, the boundary's number of atoms and its repeat, at the crystal's composition. r²SCAN relaxed the lowest candidates, and this is the lowest of those that ended soundly, or the simplest that ties with it."}, "in_the_perfect_crystal": [{"defect": "the Ir vacancy", "searched": {"PET-MAD": {"starts": 131, "forms": 63, "paths": 118}, "r²SCAN": {"forms": 9, "paths": 2, "further_tops_looked_at": 1}}, "forms": [{"form": "A", "emptiest_Ir_site_before_it_was_emptied": {"neighbours_A": {"Al": [2.59, 2.59, 2.59, 2.59, 2.59, 2.59, 2.59, 2.59], "Ir": [2.99, 2.99, 2.99, 2.99, 2.99, 2.99]}, "next_atom_beyond_those_A": 4.23, "Voronoi_volume_A3": 13.4}, "nearest_atom_to_that_site_now_A": 2.45, "over_the_lowest_form_eV": {"r²SCAN": 0.0}}, {"form": "B", "antisites": ["Al on Ir, 5.0 Å from the empty site"], "element_of_the_empty_site": "Al", "emptiest_Al_site_before_it_was_emptied": {"neighbours_A": {"Ir": [2.59, 2.59, 2.59, 2.59, 2.59, 2.59, 2.59, 2.59], "Al": [2.99, 2.99, 2.99, 2.99, 2.99, 2.99]}, "next_atom_beyond_those_A": 4.23, "Voronoi_volume_A3": 13.4}, "nearest_atom_to_that_site_now_A": 2.6, "over_the_lowest_form_eV": {"r²SCAN": 2.89}}, {"form": "C", "antisites": ["Al on Ir, 3.0 Å from the empty site", "Ir on Al, 2.6 Å from the empty site"], "element_of_the_empty_site": "Ir", "emptiest_Ir_site_before_it_was_emptied": {"neighbours_A": {"Al": [2.59, 2.59, 2.59, 2.59, 2.59, 2.59, 2.59, 2.59], "Ir": [2.99, 2.99, 2.99, 2.99, 2.99, 2.99]}, "next_atom_beyond_those_A": 4.23, "Voronoi_volume_A3": 13.4}, "nearest_atom_to_that_site_now_A": 2.09, "over_the_lowest_form_eV": {"r²SCAN": 3.68}}, {"form": "D", "emptiest_Ir_site_before_it_was_emptied": {"neighbours_A": {"Al": [2.59, 2.59, 2.59, 2.59, 2.59, 2.59, 2.59, 2.59], "Ir": [2.99, 2.99, 2.99, 2.99, 2.99, 2.99]}, "next_atom_beyond_those_A": 4.23, "Voronoi_volume_A3": 13.4}, "nearest_atom_to_that_site_now_A": 1.66, "host_atoms_well_off_their_sites": 2, "over_the_lowest_form_eV": {"r²SCAN": 3.94}}, {"form": "E", "antisites": ["Al on Ir, 4.2 Å from the empty site", "Ir on Al, 5.0 Å from the empty site"], "element_of_the_empty_site": "Ir", "emptiest_Ir_site_before_it_was_emptied": {"neighbours_A": {"Al": [2.59, 2.59, 2.59, 2.59, 2.59, 2.59, 2.59, 2.59], "Ir": [2.99, 2.99, 2.99, 2.99, 2.99, 2.99]}, "next_atom_beyond_those_A": 4.23, "Voronoi_volume_A3": 13.4}, "nearest_atom_to_that_site_now_A": 2.34, "over_the_lowest_form_eV": {"r²SCAN": 4.22}}, {"form": "F", "antisites": ["Al on Ir, 2.6 Å from the empty site", "Al on Ir, 2.6 Å from the empty site"], "atoms_between_sites": ["Ir"], "element_of_the_empty_site": "Al", "emptiest_Al_site_before_it_was_emptied": {"neighbours_A": {"Ir": [2.59, 2.59, 2.59, 2.59, 2.59, 2.59, 2.59, 2.59], "Al": [2.99, 2.99, 2.99, 2.99, 2.99, 2.99]}, "next_atom_beyond_those_A": 4.23, "Voronoi_volume_A3": 13.4}, "nearest_atom_to_that_site_now_A": 2.13, "over_the_lowest_form_eV": {"r²SCAN": 4.38}}, {"form": "G", "antisites": ["Al on Ir, 5.2 Å from the empty site", "Ir on Al, 5.0 Å from the empty site"], "element_of_the_empty_site": "Ir", "emptiest_Ir_site_before_it_was_emptied": {"neighbours_A": {"Al": [2.59, 2.59, 2.59, 2.59, 2.59, 2.59, 2.59, 2.59], "Ir": [2.99, 2.99, 2.99, 2.99, 2.99, 2.99]}, "next_atom_beyond_those_A": 4.23, "Voronoi_volume_A3": 13.4}, "nearest_atom_to_that_site_now_A": 2.44, "over_the_lowest_form_eV": {"r²SCAN": 4.44}}, {"form": "H", "antisites": ["Al on Ir, 4.2 Å from the empty site", "Ir on Al, 2.6 Å from the empty site"], "element_of_the_empty_site": "Ir", "emptiest_Ir_site_before_it_was_emptied": {"neighbours_A": {"Al": [2.59, 2.59, 2.59, 2.59, 2.59, 2.59, 2.59, 2.59], "Ir": [2.99, 2.99, 2.99, 2.99, 2.99, 2.99]}, "next_atom_beyond_those_A": 4.23, "Voronoi_volume_A3": 13.4}, "nearest_atom_to_that_site_now_A": 2.11, "over_the_lowest_form_eV": {"r²SCAN": 4.57}}], "main_hops": [{"hop": 1, "between_forms": ["F", "C"], "atoms_that_move_A": [["Al", 2.06]], "Al_at_the_top": {"neighbours_A": {"Ir": [2.39, 2.51, 2.52], "Al": [2.45, 2.62, 2.62, 2.74, 2.84, 2.84]}, "next_atom_beyond_those_A": 3.13, "Voronoi_volume_A3": 15.0, "Bader_charge_e": 2.08}, "top_over_its_two_ends_eV": {"r²SCAN": [0.01, 0.71]}, "top_over_the_lowest_form_eV": {"r²SCAN": 4.39}}, {"hop": 2, "between_forms": ["A", "C"], "atoms_that_move_A": [["Al", 2.66], ["Ir", 2.1]], "Al_at_the_top": {"neighbours_A": {"Ir": [2.37, 2.79, 2.8, 2.83, 3.11, 3.11], "Al": [2.53, 2.62, 2.63, 2.65, 2.7, 2.7, 2.71]}, "next_atom_beyond_those_A": 4.07, "Voronoi_volume_A3": 13.6}, "top_over_its_two_ends_eV": {"r²SCAN": [4.77, 1.09]}, "top_over_the_lowest_form_eV": {"r²SCAN": 4.77}}], "lowest_route_in_any_direction": {"hops_in_a_repeat": 4, "repeat_A": 2.99, "highest_hop": 2, "migration_barrier_eV": {"r²SCAN": 4.77, "PBEsol": 4.57, "RPBE": 4.24}}}], "at_the_boundary": [{"defect": "the Ir vacancy", "searched": {"PET-MAD": {"starts": 788, "forms": 257, "paths": 1037}, "r²SCAN": {"forms": 10, "paths": 6, "further_tops_looked_at": 6}}, "forms": [{"form": "A", "emptiest_Ir_site_before_it_was_emptied": {"height_A": 1.37, "neighbours_A": {"Al": [2.53, 2.55, 2.55, 2.58, 2.61, 2.67, 2.67], "Ir": [2.73, 2.96, 2.96, 2.98, 3.04, 3.04]}, "next_atom_beyond_those_A": 3.73, "Voronoi_volume_A3": 13.9}, "nearest_atom_to_that_site_now_A": 2.38, "over_the_lowest_form_eV": {"r²SCAN": 0.0}}, {"form": "B", "emptiest_Ir_site_before_it_was_emptied": {"height_A": 2.52, "neighbours_A": {"Al": [2.58, 2.58, 2.58, 2.59, 2.59, 2.59, 2.6, 2.66], "Ir": [2.96, 2.96, 3.0, 3.0, 3.01, 3.08]}, "next_atom_beyond_those_A": 4.22, "Voronoi_volume_A3": 13.5}, "nearest_atom_to_that_site_now_A": 2.43, "over_the_lowest_form_eV": {"r²SCAN": 0.03}}, {"form": "C", "emptiest_Ir_site_before_it_was_emptied": {"height_A": 3.78, "neighbours_A": {"Al": [2.57, 2.58, 2.58, 2.58, 2.59, 2.6, 2.62, 2.62], "Ir": [2.98, 2.98, 2.98, 2.98, 3.0, 3.0]}, "next_atom_beyond_those_A": 4.2, "Voronoi_volume_A3": 13.4}, "nearest_atom_to_that_site_now_A": 2.4, "over_the_lowest_form_eV": {"r²SCAN": 0.35}}, {"form": "D", "emptiest_Ir_site_before_it_was_emptied": {"height_A": 1.37, "neighbours_A": {"Al": [2.53, 2.55, 2.55, 2.58, 2.61, 2.67, 2.67], "Ir": [2.73, 2.96, 2.96, 2.98, 3.04, 3.04]}, "next_atom_beyond_those_A": 3.73, "Voronoi_volume_A3": 13.9}, "nearest_atom_to_that_site_now_A": 1.89, "host_atoms_well_off_their_sites": 1, "over_the_lowest_form_eV": {"r²SCAN": 1.41}}, {"form": "E", "emptiest_Ir_site_before_it_was_emptied": {"height_A": 0.0, "neighbours_A": {"Al": [2.59, 2.59, 2.63, 2.63, 2.65, 2.65, 2.65, 2.65], "Ir": [3.04, 3.04, 3.04, 3.04, 3.08, 3.08]}, "next_atom_beyond_those_A": 4.23, "Voronoi_volume_A3": 14.2}, "nearest_atom_to_that_site_now_A": 2.42, "over_the_lowest_form_eV": {"r²SCAN": 1.5}}, {"form": "F", "antisites": ["Al on Ir, 5.2 Å from the empty site"], "atoms_between_sites": ["Al", "Ir"], "element_of_the_empty_site": "Ir", "emptiest_Ir_site_before_it_was_emptied": {"height_A": 1.37, "neighbours_A": {"Al": [2.53, 2.55, 2.55, 2.58, 2.61, 2.67, 2.67], "Ir": [2.73, 2.96, 2.96, 2.98, 3.04, 3.04]}, "next_atom_beyond_those_A": 3.73, "Voronoi_volume_A3": 13.9}, "nearest_atom_to_that_site_now_A": 1.73, "host_atoms_well_off_their_sites": 1, "over_the_lowest_form_eV": {"r²SCAN": 2.0}}, {"form": "G", "antisites": ["Al on Ir, 3.0 Å from the empty site", "Ir on Al, 2.6 Å from the empty site"], "element_of_the_empty_site": "Ir", "emptiest_Ir_site_before_it_was_emptied": {"height_A": 2.52, "neighbours_A": {"Al": [2.58, 2.58, 2.58, 2.59, 2.59, 2.59, 2.6, 2.66], "Ir": [2.96, 2.96, 3.0, 3.0, 3.01, 3.08]}, "next_atom_beyond_those_A": 4.22, "Voronoi_volume_A3": 13.5}, "nearest_atom_to_that_site_now_A": 2.33, "over_the_lowest_form_eV": {"r²SCAN": 2.07}}, {"form": "H", "antisites": ["Al on Ir, 4.2 Å from the empty site", "Ir on Al, 2.6 Å from the empty site"], "element_of_the_empty_site": "Ir", "emptiest_Ir_site_before_it_was_emptied": {"height_A": 2.52, "neighbours_A": {"Al": [2.58, 2.58, 2.58, 2.59, 2.59, 2.59, 2.6, 2.66], "Ir": [2.96, 2.96, 3.0, 3.0, 3.01, 3.08]}, "next_atom_beyond_those_A": 4.22, "Voronoi_volume_A3": 13.5}, "nearest_atom_to_that_site_now_A": 2.32, "over_the_lowest_form_eV": {"r²SCAN": 2.69}}, {"form": "I", "antisites": ["Al on Ir, 4.2 Å from the empty site", "Ir on Al, 2.7 Å from the empty site"], "element_of_the_empty_site": "Ir", "emptiest_Ir_site_before_it_was_emptied": {"height_A": 1.37, "neighbours_A": {"Al": [2.53, 2.55, 2.55, 2.58, 2.61, 2.67, 2.67], "Ir": [2.73, 2.96, 2.96, 2.98, 3.04, 3.04]}, "next_atom_beyond_those_A": 3.73, "Voronoi_volume_A3": 13.9}, "nearest_atom_to_that_site_now_A": 2.23, "over_the_lowest_form_eV": {"r²SCAN": 3.54}}, {"form": "J", "antisites": ["Al on Ir, 4.2 Å from the empty site", "Ir on Al, 2.6 Å from the empty site"], "element_of_the_empty_site": "Ir", "emptiest_Ir_site_before_it_was_emptied": {"height_A": 1.37, "neighbours_A": {"Al": [2.53, 2.55, 2.55, 2.58, 2.61, 2.67, 2.67], "Ir": [2.73, 2.96, 2.96, 2.98, 3.04, 3.04]}, "next_atom_beyond_those_A": 3.73, "Voronoi_volume_A3": 13.9}, "nearest_atom_to_that_site_now_A": 2.26, "over_the_lowest_form_eV": {"r²SCAN": 3.67}}], "main_hops": [{"hop": 1, "between_forms": ["H", "A"], "atoms_that_move_A": [["Ir", 2.32], ["Al", 2.23]], "Ir_at_the_top": {"height_A": 1.76, "neighbours_A": {"Al": [2.4, 2.48, 2.52, 2.55, 2.98, 2.99], "Ir": [2.65, 2.7, 2.73]}, "next_atom_beyond_those_A": 3.19, "Voronoi_volume_A3": 15.1, "Bader_charge_e": -2.25}, "top_over_its_two_ends_eV": {"r²SCAN": [0.3, 3.0]}, "top_over_the_lowest_form_eV": {"r²SCAN": 3.0}}, {"hop": 2, "between_forms": ["A", "I"], "atoms_that_move_A": [["Ir", 2.83], ["Al", 2.52]], "Ir_at_the_top": {"height_A": 0.34, "neighbours_A": {"Al": [2.4, 2.49, 2.55, 2.76], "Ir": [2.51, 2.65, 2.81, 2.86]}, "next_atom_beyond_those_A": 3.07, "Voronoi_volume_A3": 15.8, "Bader_charge_e": -1.65}, "top_over_its_two_ends_eV": {"r²SCAN": [3.72, 0.18]}, "top_over_the_lowest_form_eV": {"r²SCAN": 3.72}}, {"hop": 3, "between_forms": ["B", "J"], "atoms_that_move_A": [["Ir", 2.43], ["Al", 2.34]], "Ir_at_the_top": {"height_A": 1.14, "neighbours_A": {"Al": [2.46, 2.49, 2.54, 2.61], "Ir": [2.64, 2.71, 2.72, 2.95, 3.01]}, "next_atom_beyond_those_A": 3.35, "Voronoi_volume_A3": 15.8, "Bader_charge_e": -1.75}, "top_over_its_two_ends_eV": {"r²SCAN": [3.76, 0.12]}, "top_over_the_lowest_form_eV": {"r²SCAN": 3.79}}, {"hop": 4, "between_forms": ["I", "I"], "atoms_that_move_A": [["Al", 2.35], ["Al", 2.35]], "Al_at_the_top": {"height_A": 1.36, "neighbours_A": {"Ir": [2.4, 2.69, 2.75, 2.79, 2.92], "Al": [2.59, 2.68, 2.78, 2.82, 2.84, 3.03]}, "next_atom_beyond_those_A": 3.3, "Voronoi_volume_A3": 15.4, "Bader_charge_e": 1.89}, "top_over_its_two_ends_eV": {"r²SCAN": [0.33, 0.33]}, "top_over_the_lowest_form_eV": {"r²SCAN": 3.88}}, {"hop": 5, "between_forms": ["H", "J"], "atoms_that_move_A": [["Al", 2.33], ["Al", 2.26]], "Al_at_the_top": {"height_A": 2.38, "neighbours_A": {"Ir": [2.51, 2.69, 2.8, 2.87, 3.08], "Al": [2.63, 2.65, 2.74, 2.75, 2.76, 2.9, 3.04]}, "next_atom_beyond_those_A": 3.32, "Voronoi_volume_A3": 15.2, "Bader_charge_e": 1.8}, "top_over_its_two_ends_eV": {"r²SCAN": [1.23, 0.26]}, "top_over_the_lowest_form_eV": {"r²SCAN": 3.93}}, {"hop": 6, "between_forms": ["A", "B"], "atoms_that_move_A": [["Ir", 3.01]], "Ir_at_the_top": {"height_A": 1.62, "neighbours_A": {"Al": [2.25, 2.33, 2.42, 2.55]}, "next_atom_beyond_those_A": 2.98, "Voronoi_volume_A3": 17.0, "Bader_charge_e": -2.08}, "top_over_its_two_ends_eV": {"r²SCAN": [4.09, 4.06]}, "top_over_the_lowest_form_eV": {"r²SCAN": 4.09}}], "lowest_route_along_[1-10]": {"hops_in_a_repeat": 3, "repeat_A": {"[1-10]": 4.23, "[11-1]": 0.0}, "highest_hop": 4, "migration_barrier_eV": {"r²SCAN": 3.88, "PBEsol": 3.6, "RPBE": 3.39}}, "lowest_route_along_[11-1]": {"hops_in_a_repeat": 4, "repeat_A": {"[1-10]": 4.23, "[11-1]": 5.18}, "highest_hop": 6, "migration_barrier_eV": {"r²SCAN": 4.09, "PBEsol": 3.92, "RPBE": 3.57}}}], "result": {"in the perfect crystal": {"migration_barrier_eV": {"r²SCAN": 4.77, "PBEsol": 4.57, "RPBE": 4.24}}, "along [1-10]": {"migration_barrier_eV": {"r²SCAN": 3.88, "PBEsol": 3.6, "RPBE": 3.39}}, "along [11-1]": {"migration_barrier_eV": {"r²SCAN": 4.09, "PBEsol": 3.92, "RPBE": 3.57}}, "segregation_energy_eV_negative_if_bound": {"r²SCAN": 0.31, "PBEsol": 0.36, "RPBE": 0.36}, "easiest_top_over_the_lowest_state_in_the_perfect_crystal_eV": {"r²SCAN": 4.19, "PBEsol": 3.96, "RPBE": 3.75}, "easiest_direction_less_the_perfect_crystal_eV": {"r²SCAN": -0.9, "PBEsol": -0.98, "RPBE": -0.85}, "agreement": "The methods agree on the sign. In r²SCAN, PBEsol and RPBE the migration barrier is lower along the boundary. They span 0.13 eV, or 13% of the largest.", "with_the_segregation_energy_counted": {"about": "That difference plus the segregation energy is the change in the activation energy of the flux that this defect carries, while it's dilute and in equilibrium with the perfect crystal. A strongly bound one soon fills its sites, and then gains less. Another defect may carry more.", "easiest_direction_less_the_perfect_crystal_eV": {"r²SCAN": -0.59, "PBEsol": -0.62, "RPBE": -0.49}, "agreement": "The methods agree on the sign. In r²SCAN, PBEsol and RPBE that flux has a lower activation energy along the boundary. They span 0.13 eV, or 21% of the largest."}, "log10_rates": {"about": "The common logarithm of (kT/h) exp(−E/kT), per second, with that migration barrier as E. The prefactor is assumed, and entropies and correlation are left out, so it may be off by a few powers of ten. It's for a defect that is already there.", "at_100_C": {"easiest direction": {"r²SCAN": -39.5, "PBEsol": -35.7, "RPBE": -32.9, "spread": 6.6}, "perfect crystal": {"r²SCAN": -51.5, "PBEsol": -48.8, "RPBE": -44.4, "spread": 7.1}}, "at_400_C": {"easiest direction": {"r²SCAN": -15.9, "PBEsol": -13.8, "RPBE": -12.2, "spread": 3.7}, "perfect crystal": {"r²SCAN": -22.6, "PBEsol": -21.1, "RPBE": -18.6, "spread": 4.0}}}}, "structures": {"of": "the Ir vacancy, at the boundary, relaxed in r²SCAN", "cell_A": [[8.4672, 5.1851, 0.0], [-8.4672, 5.1851, 0.0], [0.0, 0.0, 24.7844]], "boundary_at_z_A": 12.39, "symbols": "Al Al Al Al Al Al Al Al Al Al Al Al Ir Ir Ir Ir Ir Ir Ir Ir Ir Ir Ir Ir Al Al Al Al Al Al Al Al Al Al Al Al Al Al Al Al Al Al Al Al Al Al Al Al Al Al Al Al Al Al Al Al Al Al Al Al Al Al Al Al Al Al Al Al Al Al Al Al Al Al Al Al Al Al Al Al Al Al Al Al Al Al Al Al Al Al Al Al Ir Ir Ir Ir Ir Ir Ir Ir Ir Ir Ir Ir Ir Ir Ir Ir Ir Ir Ir Ir Ir Ir Ir Ir Ir Ir Ir Ir Ir Ir Ir Ir Ir Ir Ir Ir Ir Ir Ir Ir Ir Ir Ir Ir Ir Ir Ir Ir Ir Ir Ir Ir Ir Ir Ir Ir Ir Ir Ir Ir Ir Ir Ir Ir Ir Ir Ir", "lowest_form_A": [[-2.12, 9.56, 0.0], [-4.23, 6.09, 1.33], [-4.23, 6.09, 23.45], [2.12, 4.37, 0.0], [0.0, 0.9, 1.33], [0.0, 0.9, 23.45], [2.12, 9.56, 0.0], [0.0, 6.09, 1.33], [0.0, 6.09, 23.45], [6.35, 9.56, 0.0], [4.23, 6.09, 1.33], [4.23, 6.09, 23.45], [-2.12, 6.96, 0.0], [-4.23, 8.66, 1.37], [-4.23, 8.66, 23.42], [2.12, 1.78, 0.0], [0.0, 3.48, 1.37], [0.0, 3.48, 23.42], [2.12, 6.96, 0.0], [0.0, 8.66, 1.37], [0.0, 8.66, 23.42], [6.35, 6.96, 0.0], [4.23, 8.66, 1.37], [4.23, 8.66, 23.42], [-2.12, 7.78, 2.5], [-4.23, 9.51, 3.75], [-2.12, 6.03, 4.99], [-4.23, 7.75, 6.22], [-2.13, 9.48, 7.44], [-4.23, 6.06, 8.8], [-2.21, 7.7, 9.96], [-4.24, 9.32, 11.08], [-2.2, 6.03, 12.34], [-4.23, 9.44, 13.7], [-2.13, 7.79, 14.85], [-4.23, 6.07, 16.09], [-2.12, 9.52, 17.35], [-4.23, 7.79, 18.57], [-2.12, 6.06, 19.81], [-4.23, 9.52, 21.04], [-2.12, 7.79, 22.29], [2.12, 2.59, 2.5], [-0.0, 4.32, 3.75], [2.12, 0.85, 4.99], [0.01, 2.56, 6.21], [2.12, 4.29, 7.44], [0.0, 0.81, 8.66], [2.2, 2.52, 9.96], [-0.01, 4.27, 11.05], [2.19, 0.84, 12.34], [-0.02, 4.32, 13.71], [2.13, 2.6, 14.85], [-0.0, 0.87, 16.12], [2.12, 4.34, 17.35], [0.0, 2.6, 18.58], [2.12, 0.88, 19.81], [-0.0, 4.34, 21.03], [2.12, 2.6, 22.29], [2.12, 7.78, 2.5], [-0.0, 9.5, 3.75], [2.12, 6.04, 4.97], [-0.01, 7.75, 6.21], [2.11, 9.48, 7.44], [0.0, 6.0, 8.66], [2.11, 7.74, 9.9], [0.0, 9.45, 11.05], [2.11, 6.0, 12.38], [0.01, 9.51, 13.71], [2.12, 7.78, 14.87], [0.0, 6.06, 16.12], [2.12, 9.52, 17.34], [-0.0, 7.79, 18.58], [2.12, 6.06, 19.81], [0.0, 9.52, 21.03], [2.12, 7.79, 22.29], [6.35, 7.78, 2.5], [4.23, 9.51, 3.76], [6.35, 6.04, 4.97], [4.23, 7.76, 6.2], [6.36, 9.48, 7.44], [4.23, 6.02, 8.66], [6.36, 7.74, 9.9], [4.23, 9.5, 11.03], [6.35, 6.0, 12.38], [4.23, 9.49, 13.69], [6.35, 7.78, 14.87], [4.23, 6.06, 16.13], [6.35, 9.52, 17.34], [4.23, 7.79, 18.58], [6.35, 6.06, 19.81], [4.23, 9.52, 21.03], [6.35, 7.79, 22.29], [-2.12, 5.19, 2.53], [-4.23, 6.91, 3.78], [-2.12, 8.63, 4.99], [-4.23, 5.16, 6.22], [-2.13, 6.87, 7.43], [-4.23, 8.62, 8.64], [-2.12, 10.33, 9.88], [-2.06, 8.61, 12.39], [-4.24, 6.85, 13.69], [-2.12, 10.37, 14.91], [-4.23, 8.66, 16.16], [-2.12, 6.92, 17.35], [-4.23, 5.2, 18.57], [-2.12, 8.66, 19.8], [-4.23, 6.93, 21.0], [-2.12, 5.21, 22.26], [2.12, 0.01, 2.53], [0.0, 1.72, 3.78], [2.12, 3.44, 4.99], [-0.0, -0.02, 6.2], [2.13, 1.69, 7.43], [0.03, 3.4, 8.62], [2.13, 5.15, 9.88], [0.01, 1.69, 11.03], [2.04, 3.42, 12.39], [-0.0, 1.74, 13.75], [2.12, 5.19, 14.91], [0.0, 3.47, 16.16], [2.12, 1.74, 17.35], [0.0, 0.01, 18.58], [2.12, 3.47, 19.8], [0.0, 1.74, 21.0], [2.12, 0.02, 22.26], [2.12, 5.19, 2.53], [-0.0, 6.91, 3.78], [2.11, 8.63, 4.99], [0.0, 5.16, 6.2], [2.12, 6.88, 7.42], [-0.03, 8.59, 8.62], [2.12, 10.32, 9.87], [-0.01, 6.87, 11.03], [2.11, 8.58, 12.38], [0.0, 6.92, 13.75], [2.11, 10.37, 14.9], [-0.0, 8.65, 16.16], [2.12, 6.93, 17.36], [-0.0, 5.2, 18.58], [2.12, 8.66, 19.8], [-0.0, 6.93, 21.0], [2.12, 5.2, 22.26], [6.35, 5.19, 2.53], [4.23, 6.91, 3.78], [6.36, 8.63, 4.99], [4.23, 5.17, 6.19], [6.35, 6.88, 7.42], [4.23, 8.61, 8.62], [6.35, 10.33, 9.87], [4.23, 6.87, 11.03], [6.33, 8.59, 12.38], [4.23, 6.9, 13.75], [6.35, 10.37, 14.9], [4.23, 8.65, 16.15], [6.35, 6.93, 17.36], [4.23, 5.2, 18.59], [6.35, 8.66, 19.8], [4.23, 6.93, 21.01], [6.35, 5.2, 22.26]], "top_of_the_easiest_route_A": [[-2.12, 9.56, 0.0], [-4.23, 6.09, 1.33], [-4.23, 6.09, 23.45], [2.12, 4.37, 0.0], [0.0, 0.9, 1.33], [0.0, 0.9, 23.45], [2.12, 9.56, 0.0], [0.0, 6.09, 1.33], [0.0, 6.09, 23.45], [6.35, 9.56, 0.0], [4.23, 6.09, 1.33], [4.23, 6.09, 23.45], [-2.12, 6.96, 0.0], [-4.23, 8.66, 1.37], [-4.23, 8.66, 23.42], [2.12, 1.78, 0.0], [0.0, 3.48, 1.37], [0.0, 3.48, 23.42], [2.12, 6.96, 0.0], [0.0, 8.66, 1.37], [0.0, 8.66, 23.42], [6.35, 6.96, 0.0], [4.23, 8.66, 1.37], [4.23, 8.66, 23.42], [-2.12, 7.76, 2.5], [-4.24, 9.48, 3.76], [-2.12, 6.0, 4.98], [-4.26, 7.71, 6.23], [-2.17, 9.41, 7.46], [-4.27, 5.95, 8.61], [-2.16, 7.72, 9.93], [-4.21, 9.56, 11.06], [-2.14, 6.08, 12.39], [-4.18, 9.57, 13.72], [-2.09, 7.86, 14.86], [-4.21, 6.14, 16.14], [-2.1, 9.58, 17.34], [-4.22, 7.84, 18.59], [-2.11, 6.1, 19.81], [-4.23, 9.55, 21.04], [-2.11, 7.81, 22.29], [2.11, 2.58, 2.5], [-0.0, 4.29, 3.76], [2.11, 0.82, 4.99], [-0.0, 2.53, 6.23], [2.11, 4.2, 7.49], [-0.02, 0.76, 8.61], [0.98, 1.94, 10.77], [-0.07, 4.32, 11.08], [-4.68, 7.02, 11.04], [-0.03, 4.35, 13.72], [2.12, 2.69, 14.87], [0.0, 0.96, 16.11], [2.13, 4.39, 17.35], [0.01, 2.66, 18.59], [2.12, 0.92, 19.82], [0.0, 4.36, 21.04], [2.12, 2.62, 22.29], [2.12, 7.76, 2.49], [-0.01, 9.48, 3.75], [2.11, 5.99, 4.96], [-0.02, 7.7, 6.2], [2.11, 9.41, 7.38], [-0.03, 5.94, 8.66], [2.1, 7.65, 9.8], [0.04, 9.5, 11.01], [2.13, 5.92, 12.39], [0.14, 9.58, 13.66], [2.12, 7.89, 14.83], [0.0, 6.12, 16.12], [2.13, 9.57, 17.37], [0.01, 7.84, 18.57], [2.12, 6.1, 19.81], [0.0, 9.55, 21.04], [2.12, 7.8, 22.29], [6.35, 7.76, 2.5], [4.23, 9.48, 3.75], [6.34, 6.0, 4.98], [4.23, 7.71, 6.2], [6.37, 9.41, 7.47], [4.22, 5.95, 8.65], [6.41, 7.71, 9.96], [4.11, 9.45, 11.04], [6.41, 6.09, 12.36], [4.13, 9.6, 13.68], [6.37, 7.84, 14.84], [4.25, 6.12, 16.12], [6.35, 9.57, 17.34], [4.24, 7.84, 18.57], [6.36, 6.1, 19.81], [4.24, 9.55, 21.04], [6.35, 7.8, 22.29], [-2.12, 5.18, 2.53], [-4.24, 6.88, 3.78], [-2.14, 8.59, 4.99], [-4.23, 5.11, 6.18], [-2.14, 6.82, 7.42], [-4.26, 8.51, 8.72], [-2.09, 10.32, 9.87], [-2.0, 8.69, 12.38], [-4.2, 7.03, 13.74], [-2.08, 10.44, 14.9], [-4.2, 8.73, 16.17], [-2.1, 6.98, 17.37], [-4.22, 5.24, 18.59], [-2.11, 8.69, 19.8], [-4.23, 6.95, 21.01], [-2.11, 5.22, 22.26], [2.11, -0.01, 2.53], [-0.0, 1.7, 3.78], [2.11, 3.42, 4.98], [-0.03, -0.08, 6.18], [2.1, 1.64, 7.39], [0.01, 3.33, 8.72], [2.1, 5.1, 9.86], [2.27, 0.56, 12.38], [2.15, 3.45, 12.42], [0.02, 1.78, 13.66], [2.13, 5.25, 14.93], [0.0, 3.53, 16.16], [2.12, 1.82, 17.42], [0.0, 0.06, 18.59], [2.12, 3.52, 19.82], [0.0, 1.77, 21.01], [2.12, 0.04, 22.26], [2.11, 5.18, 2.52], [-0.01, 6.88, 3.77], [2.11, 8.58, 4.96], [-0.01, 5.11, 6.21], [2.1, 6.81, 7.39], [-0.05, 8.53, 8.58], [2.08, 10.25, 9.71], [-0.05, 6.84, 11.01], [2.02, 8.32, 12.19], [0.0, 6.96, 13.75], [2.13, 10.54, 15.04], [0.02, 8.72, 16.16], [2.13, 6.98, 17.37], [0.01, 5.24, 18.59], [2.12, 8.7, 19.81], [0.0, 6.96, 21.01], [2.12, 5.22, 22.26], [6.35, 5.18, 2.53], [4.23, 6.88, 3.77], [6.35, 8.59, 4.99], [4.22, 5.11, 6.2], [6.35, 6.83, 7.42], [4.25, 8.54, 8.59], [6.26, 10.34, 9.89], [4.26, 6.87, 11.01], [6.2, 8.68, 12.39], [4.23, 6.99, 13.75], [6.34, 10.43, 14.9], [4.24, 8.72, 16.16], [6.36, 6.98, 17.36], [4.25, 5.25, 18.59], [6.36, 8.69, 19.8], [4.24, 6.96, 21.0], [6.35, 5.22, 22.26]]}, "run_times": ["search for forms and paths on the learned potential PET-MAD (159 atoms): 9,361 s on 16 vCPUs (AMD EPYC).", "r²SCAN relaxations of forms, paths and saddles in the DFT code, 24 runs (127 to 159 atoms): 370 to 5,160 s each on 8 vCPUs (AMD EPYC, Intel Xeon).", "search for forms and paths on the learned potential PET-MAD, 9 runs (127 to 159 atoms): 4 to 1,347 s each on 8 vCPUs (AMD EPYC, Intel Xeon).", "r²SCAN single point, with a search for lower electronic states, in the DFT code, 24 runs (127 to 159 atoms): 35 to 52 s each on one H200.", "PBEsol stresses of the perfect crystal, for its lattice, in the DFT code (2 atoms): 8 s on 16 vCPUs (AMD EPYC).", "PBEsol single point, with a search for lower electronic states, in the DFT code, 6 runs (127 to 159 atoms): 15 to 17 s each on one H200.", "RPBE stresses of the perfect crystal, for its lattice, in the DFT code (2 atoms): 8 s on 16 vCPUs (AMD EPYC).", "RPBE single point, with a search for lower electronic states, in the DFT code, 6 runs (127 to 159 atoms): 16 to 23 s each on one H200.", "r²SCAN single point, with a search for lower electronic states, in the DFT code, 2 runs (128 to 160 atoms): 322 to 694 s each on 16 vCPUs (AMD EPYC).", "PBEsol single point, with a search for lower electronic states, in the DFT code, 2 runs (128 to 160 atoms): 93 to 241 s each on 16 vCPUs (AMD EPYC).", "RPBE single point, with a search for lower electronic states, in the DFT code, 2 runs (128 to 160 atoms): 83 to 266 s each on 16 vCPUs (AMD EPYC).", "r²SCAN single point, with a search for lower electronic states, in the DFT code, 5 runs (127 to 432 atoms): 36 to 102 s each on one H100.", "r²SCAN relaxation (127 atoms): 120 s on 8 vCPUs (AMD EPYC).", "r²SCAN relaxation (431 atoms): 20 s on one H100."]}